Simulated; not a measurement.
{"subject": "Diffusion of the Sc interstitial along the Σ11 (113)[1-10] symmetric tilt boundary of Al3Sc (L12)", "series": ["Interstitials diffusing along the Σ11 (113)[1-10] symmetric tilt boundary of Al3Sc (L12), in which the moving element changes", "Diffusion of the Sc interstitial along grain boundaries of Al3Sc (L12), in which the boundary changes"], "method": "Plane-wave PAW r²SCAN, at a cutoff of 330 eV, with no spin–orbit coupling, zero-point energy, tunnelling or entropy. The periodic cell has 176 sites and one defect, 10.0 Å from its images. Its size is fixed, as are the atoms at its second boundary, 13.8 Å away. The perfect crystal's cell has 108 sites, and meshes that are about as dense. A learned potential proposed the defect's forms and the hops between them, some of several atoms at once, within about 4.5 Å of the boundary. An optimiser of ours then relaxed on r²SCAN's forces the forms that might be lowest, and the forms and saddles of the lowest routes, aiming at 0.03 eV/Å, on 4 k-points and with a Gaussian smearing of 0.25 eV. Those runs had no spin. Hops in which atoms pass from site to site in a ring round the cell, or that take an antisite about half its width from the rest of the defect, were left out. Each relaxed hop was traced from end to end, in steps that move no atom by more than about 1 Å, so a short one may have no points but its ends and its top. No frequencies were calculated. Each energy is a single point on 18 k-points, with a search for lower electronic states, extrapolated from a smearing of 0.15 eV. There the program solves a few k-points and interpolates to the rest, and the search's trials take a coarser mesh. The other methods are such single points on r²SCAN's deciding structures, on 18 k-points, scaled to their own volume of Al3Sc: PBEsol (300 eV, lengths × 0.9961) and RPBE (300 eV, lengths × 1.0128). Lengths, charges and moments are r²SCAN's. A route is a chain of hops that carries the defect on without end, at least partly along the named direction, and its migration barrier is its highest point over that defect's lowest form. Forms with Sc on the other element's site, beside an extra atom of that, were sought too, and a barrier counts from one if it's lowest. Hops to them weren't sought systematically, though any that turned up count, and that atom wasn't followed away. The clean boundary has the crystal's composition, and a strongly bound defect may mean that a real one doesn't. Each migration barrier counts from the lowest state in its own cell, so where the boundary binds the mover it can have a higher one than the crystal and still carry more.", "known_errors": "In random cases without a gap, a second search, twice as hard and on another potential, changed the easiest direction's value by 0.03 eV on average (2% of the mean value), and by over 0.1 eV in 4 of 32, and the other direction's by 0.02 eV on average (1% of the mean value), and by over 0.1 eV in 3 of 32. In tests, mostly of metals' grain boundaries, a new search in a cell of about twice the area changed the easiest direction's value by 0.15 eV on average (8% of the mean value), and by over 0.1 eV in 7 of 12, and the other direction's by 0.13 eV on average (6% of the mean value), and by over 0.1 eV in 3 of 11. One ordered boundary or interface at 0 K isn't a real one, which is more disordered and has many routes.", "lab_check": "Too few measurements could be compared to pass or fail our migration barriers in conducting compounds. The mean error of r²SCAN was 1.56 eV for 3 loosely measured activation energies of guests in films of TiN (205% of their size, with all of ours too high). Such measurements disagree widely, and a film may have open gaps between its grains.", "clean_boundary": {"method": "r²SCAN", "crystal": "L12", "sigma": 11, "disorientation_deg": 50.48, "energy_J_m2": 0.538, "excess_volume_A": 0.29, "work_of_separation_J_m2": 2.57, "roomiest_hole_radius_A": 2.23, "roomiest_hole_radius_in_the_bulk_A": 2.04, "repeat_in_coincidence_cells": 1, "found_by": "A search of 1,468 trials on interatomic potentials, ranked by the learned PET-MAD, varied the grains' slide, the boundary's number of atoms and its repeat, at the crystal's composition. r²SCAN relaxed the lowest candidates, and this is the lowest of those that ended soundly, or the simplest that ties with it."}, "doubts": ["Some of these results are doubtful; see the notes after them."], "in_the_perfect_crystal": [{"defect": "the Sc interstitial", "searched": {"PET-MAD": {"starts": 156, "forms": 12, "paths": 297}, "r²SCAN": {"forms": 9, "paths": 2, "further_tops_looked_at": 6}}, "forms": [{"form": "A", "antisites": ["Sc on Al"], "atoms_between_sites": ["Al", "Al"], "Sc_atom_farthest_off_a_site": {"neighbours_A": {"Al": [2.83, 2.94, 2.94, 2.95, 2.95, 2.96, 2.96, 2.96, 2.97], "Sc": [3.01, 3.01, 3.02, 3.02]}, "next_atom_beyond_those_A": 4.12, "Voronoi_volume_A3": 17.9, "from_the_nearest_Sc_site_A": 2.89}, "host_atoms_well_off_their_sites": 2, "over_the_lowest_form_eV": {"r²SCAN": 0.0}}, {"form": "B", "antisites": ["Sc on Al"], "atoms_between_sites": ["Al"], "Sc_atom_farthest_off_a_site": {"neighbours_A": {"Al": [2.92, 2.92, 2.92, 2.92, 2.92, 2.92, 2.92, 2.92], "Sc": [3.0, 3.01, 3.01, 3.01]}, "next_atom_beyond_those_A": 3.55, "Voronoi_volume_A3": 18.0, "from_the_nearest_Sc_site_A": 2.89}, "host_atoms_well_off_their_sites": 2, "over_the_lowest_form_eV": {"r²SCAN": 0.12}}, {"form": "C", "atoms_between_sites": ["Sc"], "Sc_atom_farthest_off_a_site": {"neighbours_A": {"Al": [2.58, 2.58, 2.58, 2.58, 2.59, 2.59]}, "next_atom_beyond_those_A": 3.45, "Voronoi_volume_A3": 16.3, "from_the_nearest_Sc_site_A": 3.54}, "host_atoms_well_off_their_sites": 1, "over_the_lowest_form_eV": {"r²SCAN": 0.26}}, {"form": "D", "antisites": ["Sc on Al"], "atoms_between_sites": ["Al", "Al"], "Sc_atom_farthest_off_a_site": {"neighbours_A": {"Al": [2.89, 2.89, 2.9, 2.9, 2.9, 2.9, 2.92, 2.93], "Sc": [2.97, 2.97, 2.98, 2.98]}, "next_atom_beyond_those_A": 3.98, "Voronoi_volume_A3": 17.7, "from_the_nearest_Sc_site_A": 2.89}, "host_atoms_well_off_their_sites": 1, "over_the_lowest_form_eV": {"r²SCAN": 0.41}}, {"form": "E", "antisites": ["Sc on Al"], "atoms_between_sites": ["Al", "Al"], "Sc_atom_farthest_off_a_site": {"neighbours_A": {"Al": [2.87, 2.87, 2.88, 2.88, 2.91, 2.91, 2.91, 2.91], "Sc": [2.97, 2.97, 3.0, 3.09]}, "next_atom_beyond_those_A": 4.05, "Voronoi_volume_A3": 17.7, "from_the_nearest_Sc_site_A": 2.87}, "host_atoms_well_off_their_sites": 1, "over_the_lowest_form_eV": {"r²SCAN": 0.45}}, {"form": "F", "antisites": ["Sc on Al"], "atoms_between_sites": ["Al", "Al"], "Sc_atom_farthest_off_a_site": {"neighbours_A": {"Al": [2.83, 2.83, 2.88, 2.88, 2.91, 2.91, 2.91, 2.91], "Sc": [2.94, 2.94, 3.01, 3.02]}, "next_atom_beyond_those_A": 3.96, "Voronoi_volume_A3": 17.5, "from_the_nearest_Sc_site_A": 2.85}, "host_atoms_well_off_their_sites": 1, "over_the_lowest_form_eV": {"r²SCAN": 0.46}}, {"form": "G", "antisites": ["Sc on Al"], "atoms_between_sites": ["Al", "Al"], "Sc_atom_farthest_off_a_site": {"neighbours_A": {"Al": [2.8, 2.86, 2.87, 2.88, 2.89, 2.91, 2.92, 2.96], "Sc": [2.95, 2.96, 3.0, 3.07]}, "next_atom_beyond_those_A": 4.02, "Voronoi_volume_A3": 17.6, "from_the_nearest_Sc_site_A": 2.86}, "host_atoms_well_off_their_sites": 2, "over_the_lowest_form_eV": {"r²SCAN": 0.47}}, {"form": "H", "antisites": ["Sc on Al"], "atoms_between_sites": ["Al", "Al"], "Sc_atom_farthest_off_a_site": {"neighbours_A": {"Al": [2.87, 2.87, 2.9, 2.9, 2.91, 2.91, 2.91, 2.91], "Sc": [2.97, 2.97, 2.97, 2.98]}, "next_atom_beyond_those_A": 4.04, "Voronoi_volume_A3": 17.6, "from_the_nearest_Sc_site_A": 2.88}, "host_atoms_well_off_their_sites": 2, "over_the_lowest_form_eV": {"r²SCAN": 0.49}}], "main_hops": [{"hop": 1, "between_forms": ["A", "F"], "atoms_that_move_A": [["Al", 1.93], ["Al", 1.92], ["Al", 1.17], ["Al", 1.14]], "Al_at_the_top": {"neighbours_A": {"Al": [2.41, 2.45, 2.49, 2.49, 2.8], "Sc": [2.63, 2.93, 2.93]}, "next_atom_beyond_those_A": 3.27, "Voronoi_volume_A3": 14.9}, "top_over_its_two_ends_eV": {"r²SCAN": [0.66, 0.2]}, "top_over_the_lowest_form_eV": {"r²SCAN": 0.66}}, {"hop": 2, "between_forms": ["A", "C"], "atoms_that_move_A": [["Al", 2.39], ["Sc", 2.14], ["Al", 1.23]], "Al_at_the_top": {"neighbours_A": {"Al": [2.5, 2.5, 2.51, 2.51, 2.57], "Sc": [2.76]}, "next_atom_beyond_those_A": 3.42, "Voronoi_volume_A3": 16.1}, "top_over_its_two_ends_eV": {"r²SCAN": [0.8, 0.54]}, "top_over_the_lowest_form_eV": {"r²SCAN": 0.8}}], "lowest_route_in_any_direction": {"hops_in_a_repeat": 4, "repeat_A": 4.09, "highest_hop": 2, "migration_barrier_eV": {"r²SCAN": 0.8, "PBEsol": 0.82, "RPBE": 0.79}}}], "at_the_boundary": [{"defect": "the Sc interstitial", "searched": {"PET-MAD": {"starts": 270, "forms": 64, "paths": 1054}, "r²SCAN": {"forms": 27, "paths": 20, "further_tops_looked_at": 12}}, "forms": [{"form": "A", "atoms_between_sites": ["Al", "Sc"], "Sc_atom_farthest_off_a_site": {"height_A": 0.0, "neighbours_A": {"Al": [2.56, 2.57, 2.69, 2.69, 2.71, 2.71, 2.82, 2.82]}, "next_atom_beyond_those_A": 3.6, "Voronoi_volume_A3": 16.2, "from_the_nearest_Sc_site_A": 3.64}, "host_atoms_well_off_their_sites": 1, "over_the_lowest_form_eV": {"r²SCAN": 0.0}}, {"form": "B", "antisites": ["Sc on Al"], "atoms_between_sites": ["Al"], "Sc_atom_farthest_off_a_site": {"height_A": 0.0, "neighbours_A": {"Al": [2.94, 2.94, 2.94, 2.94, 3.0, 3.02, 3.02, 3.03, 3.03], "Sc": [3.01, 3.01, 3.18, 3.18]}, "next_atom_beyond_those_A": 4.16, "Voronoi_volume_A3": 19.5, "from_the_nearest_Sc_site_A": 2.89, "moment_muB": 0.25}, "host_atoms_well_off_their_sites": 2, "over_the_lowest_form_eV": {"r²SCAN": 0.16}}, {"form": "C", "antisites": ["Sc on Al"], "atoms_between_sites": ["Al", "Al", "Al"], "Sc_atom_farthest_off_a_site": {"height_A": 1.09, "neighbours_A": {"Al": [2.71, 2.86, 2.9, 2.94, 2.95, 2.96, 3.0, 3.13, 3.38], "Sc": [2.99, 3.24, 3.28]}, "next_atom_beyond_those_A": 3.7, "Voronoi_volume_A3": 19.3, "from_the_nearest_Sc_site_A": 2.86}, "host_atoms_well_off_their_sites": 2, "over_the_lowest_form_eV": {"r²SCAN": 0.29}}, {"form": "D", "antisites": ["Sc on Al"], "atoms_between_sites": ["Al"], "Sc_atom_farthest_off_a_site": {"height_A": 1.05, "neighbours_A": {"Al": [2.75, 2.84, 2.85, 2.87, 2.95, 3.05, 3.05, 3.07, 3.13, 3.43, 3.63], "Sc": [2.97, 3.22, 3.33]}, "next_atom_beyond_those_A": 4.08, "Voronoi_volume_A3": 19.1, "from_the_nearest_Sc_site_A": 2.79}, "host_atoms_well_off_their_sites": 2, "over_the_lowest_form_eV": {"r²SCAN": 0.31}}, {"form": "E", "antisites": ["Sc on Al"], "atoms_between_sites": ["Al", "Al", "Al"], "Sc_atom_farthest_off_a_site": {"height_A": 1.12, "neighbours_A": {"Al": [2.72, 2.89, 2.92, 2.93, 2.96, 3.01, 3.07, 3.08, 3.48], "Sc": [2.98, 3.13, 3.21]}, "next_atom_beyond_those_A": 3.67, "Voronoi_volume_A3": 19.4, "from_the_nearest_Sc_site_A": 2.86}, "host_atoms_well_off_their_sites": 2, "over_the_lowest_form_eV": {"r²SCAN": 0.36}}, {"form": "F", "antisites": ["Sc on Al"], "atoms_between_sites": ["Al", "Al", "Al"], "Sc_atom_farthest_off_a_site": {"height_A": 0.0, "neighbours_A": {"Al": [2.76, 2.81, 2.89, 2.89, 2.96, 2.97, 3.04, 3.04], "Sc": [3.03, 3.03, 3.22, 3.22]}, "next_atom_beyond_those_A": 3.91, "Voronoi_volume_A3": 18.8, "from_the_nearest_Sc_site_A": 2.94}, "host_atoms_well_off_their_sites": 2, "over_the_lowest_form_eV": {"r²SCAN": 0.4}}, {"form": "G", "antisites": ["Sc on Al"], "atoms_between_sites": ["Al", "Al", "Al"], "Sc_atom_farthest_off_a_site": {"height_A": 0.0, "neighbours_A": {"Al": [2.77, 2.82, 2.91, 2.91, 2.98, 2.99, 3.03, 3.03], "Sc": [3.03, 3.04, 3.24, 3.25]}, "next_atom_beyond_those_A": 3.89, "Voronoi_volume_A3": 19.0, "from_the_nearest_Sc_site_A": 2.94}, "host_atoms_well_off_their_sites": 2, "over_the_lowest_form_eV": {"r²SCAN": 0.44}}, {"form": "H", "antisites": ["Sc on Al"], "atoms_between_sites": ["Al", "Al", "Al"], "Sc_atom_farthest_off_a_site": {"height_A": 1.22, "neighbours_A": {"Al": [2.74, 2.75, 2.83, 2.9, 2.93, 2.94, 2.97, 2.99], "Sc": [3.04, 3.14, 3.18]}, "next_atom_beyond_those_A": 3.74, "Voronoi_volume_A3": 18.7, "from_the_nearest_Sc_site_A": 2.92}, "host_atoms_well_off_their_sites": 2, "over_the_lowest_form_eV": {"r²SCAN": 0.58}}, {"form": "I", "antisites": ["Sc on Al"], "atoms_between_sites": ["Al"], "Sc_atom_farthest_off_a_site": {"height_A": 0.0, "neighbours_A": {"Al": [2.55, 2.84, 2.97, 2.97, 3.04, 3.04, 3.14, 3.14, 3.14], "Sc": [2.93, 2.93, 3.16, 3.17]}, "next_atom_beyond_those_A": 4.02, "Voronoi_volume_A3": 18.5, "from_the_nearest_Sc_site_A": 2.81}, "host_atoms_well_off_their_sites": 2, "over_the_lowest_form_eV": {"r²SCAN": 0.64}}, {"form": "J", "antisites": ["Sc on Al"], "atoms_between_sites": ["Al"], "Sc_atom_farthest_off_a_site": {"height_A": 1.33, "neighbours_A": {"Al": [2.59, 2.75, 2.84, 2.88, 2.9, 3.07, 3.11, 3.17, 3.32], "Sc": [2.91, 2.98, 3.13]}, "next_atom_beyond_those_A": 3.57, "Voronoi_volume_A3": 18.3, "from_the_nearest_Sc_site_A": 2.76}, "host_atoms_well_off_their_sites": 2, "over_the_lowest_form_eV": {"r²SCAN": 0.64}}, {"form": "K", "antisites": ["Sc on Al"], "atoms_between_sites": ["Al"], "Sc_atom_farthest_off_a_site": {"height_A": 1.33, "neighbours_A": {"Al": [2.59, 2.75, 2.83, 2.88, 2.9, 3.08, 3.12, 3.16], "Sc": [2.9, 2.95, 3.12]}, "next_atom_beyond_those_A": 3.33, "Voronoi_volume_A3": 18.2, "from_the_nearest_Sc_site_A": 2.76}, "host_atoms_well_off_their_sites": 2, "over_the_lowest_form_eV": {"r²SCAN": 0.67}}, {"form": "L", "antisites": ["Sc on Al"], "atoms_between_sites": ["Al"], "Sc_atom_farthest_off_a_site": {"height_A": 1.13, "neighbours_A": {"Al": [2.72, 2.87, 2.87, 2.96, 2.97, 3.01, 3.03, 3.03, 3.35], "Sc": [3.0, 3.14, 3.22]}, "next_atom_beyond_those_A": 3.8, "Voronoi_volume_A3": 19.3, "from_the_nearest_Sc_site_A": 2.86}, "host_atoms_well_off_their_sites": 2, "over_the_lowest_form_eV": {"r²SCAN": 0.69}}, {"form": "M", "atoms_between_sites": ["Al", "Al", "Sc"], "Sc_atom_farthest_off_a_site": {"height_A": 1.24, "neighbours_A": {"Al": [2.59, 2.68, 2.69, 2.79, 2.9, 2.91, 3.02, 3.02], "Sc": [3.09]}, "next_atom_beyond_those_A": 3.48, "Voronoi_volume_A3": 18.3, "from_the_nearest_Sc_site_A": 3.09}, "host_atoms_well_off_their_sites": 1, "over_the_lowest_form_eV": {"r²SCAN": 0.8}}, {"form": "N", "atoms_between_sites": ["Al", "Sc"], "Sc_atom_farthest_off_a_site": {"height_A": 2.83, "neighbours_A": {"Al": [2.62, 2.62, 2.62, 2.62, 2.7, 2.71]}, "next_atom_beyond_those_A": 3.16, "Voronoi_volume_A3": 17.0, "from_the_nearest_Sc_site_A": 3.27}, "host_atoms_well_off_their_sites": 1, "over_the_lowest_form_eV": {"r²SCAN": 1.01}}, {"form": "O", "antisites": ["Sc on Al"], "atoms_between_sites": ["Al"], "Sc_atom_farthest_off_a_site": {"height_A": 2.51, "neighbours_A": {"Al": [2.88, 2.88, 2.9, 2.92, 2.92, 2.92, 3.0, 3.02], "Sc": [2.96, 2.96, 3.05, 3.09]}, "next_atom_beyond_those_A": 3.91, "Voronoi_volume_A3": 18.3, "from_the_nearest_Sc_site_A": 2.86}, "host_atoms_well_off_their_sites": 2, "over_the_lowest_form_eV": {"r²SCAN": 1.2}}, {"form": "P", "antisites": ["Sc on Al"], "atoms_between_sites": ["Al", "Al"], "Sc_atom_farthest_off_a_site": {"height_A": 1.07, "neighbours_A": {"Al": [2.75, 2.81, 2.85, 2.86, 3.14, 3.17, 3.33, 3.36], "Sc": [3.01, 3.02, 3.03, 3.05]}, "next_atom_beyond_those_A": 3.81, "Voronoi_volume_A3": 19.7, "from_the_nearest_Sc_site_A": 2.82}, "host_atoms_well_off_their_sites": 2, "over_the_lowest_form_eV": {"r²SCAN": 1.43}}, {"form": "Q", "antisites": ["Sc on Al"], "atoms_between_sites": ["Al"], "Sc_atom_farthest_off_a_site": {"height_A": 2.45, "neighbours_A": {"Al": [2.79, 2.91, 2.91, 2.92, 2.94, 2.96, 2.97, 3.01, 3.03], "Sc": [3.01, 3.07, 3.08, 3.14]}, "next_atom_beyond_those_A": 4.0, "Voronoi_volume_A3": 18.2, "from_the_nearest_Sc_site_A": 2.82}, "host_atoms_well_off_their_sites": 2, "over_the_lowest_form_eV": {"r²SCAN": 1.64}}], "main_hops": [{"hop": 1, "between_forms": ["K", "A"], "atoms_that_move_A": [["Al", 2.3], ["Sc", 2.23]], "Al_at_the_top": {"height_A": 0.04, "neighbours_A": {"Al": [2.43, 2.49, 2.52, 2.52, 2.53, 3.07], "Sc": [2.59, 2.82, 2.86]}, "next_atom_beyond_those_A": 4.04, "Voronoi_volume_A3": 14.7}, "top_over_its_two_ends_eV": {"r²SCAN": [0.62, 1.29]}, "top_over_the_lowest_form_eV": {"r²SCAN": 1.29}}, {"hop": 2, "between_forms": ["L", "D"], "atoms_that_move_A": [["Al", 2.16], ["Al", 1.97], ["Al", 1.96]], "Al_at_the_top": {"height_A": 1.54, "neighbours_A": {"Al": [2.51, 2.54, 2.55, 2.61, 2.63, 2.74]}, "next_atom_beyond_those_A": 3.1, "Voronoi_volume_A3": 16.4}, "top_over_its_two_ends_eV": {"r²SCAN": [0.76, 1.13]}, "top_over_the_lowest_form_eV": {"r²SCAN": 1.44}}, {"hop": 3, "between_forms": ["L", "J"], "atoms_that_move_A": [["Al", 2.09], ["Al", 1.9]], "Al_at_the_top": {"height_A": 0.51, "neighbours_A": {"Al": [2.44, 2.44, 2.45, 2.67, 2.8, 2.93], "Sc": [2.75, 2.76]}, "next_atom_beyond_those_A": 3.5, "Voronoi_volume_A3": 16.1}, "top_over_its_two_ends_eV": {"r²SCAN": [0.86, 0.9]}, "top_over_the_lowest_form_eV": {"r²SCAN": 1.54}}, {"hop": 4, "between_forms": ["H", "K"], "atoms_that_move_A": [["Al", 2.05], ["Al", 1.96], ["Al", 0.82], ["Al", 0.8]], "Al_at_the_top": {"height_A": 0.01, "neighbours_A": {"Al": [2.46, 2.46, 2.47, 2.55, 2.83], "Sc": [2.8, 2.81, 2.9]}, "next_atom_beyond_those_A": 3.53, "Voronoi_volume_A3": 16.4}, "top_over_its_two_ends_eV": {"r²SCAN": [1.01, 0.92]}, "top_over_the_lowest_form_eV": {"r²SCAN": 1.6}}, {"hop": 5, "between_forms": ["K", "M"], "atoms_that_move_A": [["Al", 2.65], ["Sc", 1.94], ["Al", 1.33]], "Al_at_the_top": {"height_A": 0.52, "neighbours_A": {"Al": [2.39, 2.46, 2.98], "Sc": [2.56, 2.72]}, "next_atom_beyond_those_A": 3.07, "Voronoi_volume_A3": 18.1}, "top_over_its_two_ends_eV": {"r²SCAN": [1.53, 1.41]}, "top_over_the_lowest_form_eV": {"r²SCAN": 2.21}}, {"hop": 6, "between_forms": ["O", "N"], "atoms_that_move_A": [["Al", 2.62], ["Al", 2.47], ["Sc", 2.2], ["Al", 1.91], ["Al", 1.15]], "Al_at_the_top": {"height_A": 1.09, "neighbours_A": {"Al": [2.4, 2.48, 2.65, 2.76, 3.16], "Sc": [2.7, 2.76, 2.96, 3.06]}, "next_atom_beyond_those_A": 3.57, "Voronoi_volume_A3": 16.5}, "top_over_its_two_ends_eV": {"r²SCAN": [1.05, 1.24]}, "top_over_the_lowest_form_eV": {"r²SCAN": 2.25}}, {"hop": 7, "between_forms": ["O", "Q"], "atoms_that_move_A": [["Al", 2.35], ["Al", 2.2], ["Al", 1.85]], "Al_at_the_top": {"height_A": 0.69, "neighbours_A": {"Al": [2.48, 2.51, 2.57, 2.67, 2.83, 2.9], "Sc": [2.95]}, "next_atom_beyond_those_A": 3.16, "Voronoi_volume_A3": 17.4}, "top_over_its_two_ends_eV": {"r²SCAN": [1.33, 0.9]}, "top_over_the_lowest_form_eV": {"r²SCAN": 2.54}}, {"hop": 8, "between_forms": ["P", "I"], "atoms_that_move_A": [["Sc", 2.82], ["Al", 2.41], ["Al", 2.29], ["Al", 0.82]], "Sc_at_the_top": {"height_A": 0.62, "neighbours_A": {"Al": [2.66, 2.7, 2.74, 2.93, 3.26], "Sc": [2.71, 2.94, 3.02]}, "next_atom_beyond_those_A": 3.39, "Voronoi_volume_A3": 19.8}, "top_over_its_two_ends_eV": {"r²SCAN": [1.27, 2.06]}, "top_over_the_lowest_form_eV": {"r²SCAN": 2.7}}], "lowest_route_along_[1-10]": {"hops_in_a_repeat": 8, "repeat_A": {"[1-10]": 5.78, "[33-2]": 0.0}, "highest_hop": 4, "migration_barrier_eV": {"r²SCAN": 1.6, "PBEsol": 1.65, "RPBE": 1.43}}, "lowest_route_along_[33-2]": {"hops_in_a_repeat": 10, "repeat_A": {"[1-10]": 2.89, "[33-2]": 9.58}, "highest_hop": 8, "migration_barrier_eV": {"r²SCAN": 2.7, "PBEsol": 2.72, "RPBE": 2.53}}}], "result": {"in the perfect crystal": {"migration_barrier_eV": {"r²SCAN": 0.8, "PBEsol": 0.82, "RPBE": 0.79}}, "along [1-10]": {"migration_barrier_eV": {"r²SCAN": 1.6, "PBEsol": 1.65, "RPBE": 1.43}}, "along [33-2]": {"migration_barrier_eV": {"r²SCAN": 2.7, "PBEsol": 2.72, "RPBE": 2.53}}, "segregation_energy_eV_negative_if_bound": {"r²SCAN": -2.1, "PBEsol": -2.07, "RPBE": -1.89}, "easiest_top_over_the_lowest_state_in_the_perfect_crystal_eV": {"r²SCAN": -0.5, "PBEsol": -0.42, "RPBE": -0.46}, "easiest_direction_less_the_perfect_crystal_eV": {"r²SCAN": 0.8, "PBEsol": 0.83, "RPBE": 0.64}, "agreement": "The methods agree on the sign. In r²SCAN, PBEsol and RPBE the migration barrier is higher along the boundary. They span 0.19 eV, or 23% of the largest.", "with_the_segregation_energy_counted": {"about": "That difference plus the segregation energy is the change in the activation energy of the flux that this defect carries, while it's dilute and in equilibrium with the perfect crystal. A strongly bound one soon fills its sites, and then gains less. Another defect may carry more.", "easiest_direction_less_the_perfect_crystal_eV": {"r²SCAN": -1.3, "PBEsol": -1.24, "RPBE": -1.25}, "agreement": "The methods agree on the sign. In r²SCAN, PBEsol and RPBE that flux has a lower activation energy along the boundary. They span 0.06 eV, or 5% of the largest."}, "log10_rates": {"about": "The common logarithm of (kT/h) exp(−E/kT), per second, with that migration barrier as E. The prefactor is assumed, and entropies and correlation are left out, so it may be off by a few powers of ten. It's for a defect that is already there.", "at_100_C": {"easiest direction": {"r²SCAN": -8.7, "PBEsol": -9.4, "RPBE": -6.4, "spread": 3.0}, "perfect crystal": {"r²SCAN": 2.1, "PBEsol": 1.8, "RPBE": 2.2, "spread": 0.4}}, "at_400_C": {"easiest direction": {"r²SCAN": 1.2, "PBEsol": 0.8, "RPBE": 2.4, "spread": 1.6}, "perfect crystal": {"r²SCAN": 7.2, "PBEsol": 7.0, "RPBE": 7.2, "spread": 0.2}}}}, "structures": {"of": "the Sc interstitial, at the boundary, relaxed in r²SCAN", "cell_A": [[11.5587, 0.0, 0.0], [-2.8897, 9.584, 0.0], [0.0, 0.0, 27.6791]], "boundary_at_z_A": 13.84, "symbols": "Al Al Al Al Al Al Al Al Al Al Al Al Al Al Al Al Al Al Sc Sc Sc Sc Sc Sc Al Al Al Al Al Al Al Al Al Al Al Al Al Al Al Al Al Al Al Al Al Al Al Al Al Al Al Al Al Al Al Al Al Al Al Al Al Al Al Al Al Al Al Al Al Al Al Al Al Al Al Al Al Al Al Al Al Al Al Al Al Al Al Al Al Al Al Al Al Al Al Al Al Al Al Al Al Al Al Al Al Al Al Al Al Al Al Al Al Al Al Al Al Al Al Al Al Al Al Al Al Al Al Al Al Al Al Al Al Al Al Al Al Al Sc Sc Sc Sc Sc Sc Sc Sc Sc Sc Sc Sc Sc Sc Sc Sc Sc Sc Sc Sc Sc Sc Sc Sc Sc Sc Sc Sc Sc Sc Sc Sc Sc Sc Sc Sc Sc Sc Sc", "lowest_form_A": [[8.64, 9.56, 0.0], [4.34, 4.7, 0.0], [5.81, 9.56, 0.0], [2.9, 2.57, 1.35], [5.77, 2.57, 1.35], [7.22, 7.4, 1.39], [7.22, 7.4, 26.29], [5.77, 2.57, 26.32], [2.9, 2.57, 26.32], [14.42, 9.56, 0.0], [10.11, 4.7, 0.0], [11.59, 9.56, 0.0], [8.68, 2.57, 1.35], [11.55, 2.57, 1.35], [13.0, 7.4, 1.39], [13.0, 7.4, 26.29], [11.55, 2.57, 26.32], [8.68, 2.57, 26.32], [7.22, 4.83, 0.0], [4.34, 7.4, 1.47], [4.34, 7.4, 26.21], [13.0, 4.83, 0.0], [10.11, 7.4, 1.47], [10.11, 7.4, 26.21], [5.79, 5.19, 2.55], [2.88, 5.19, 2.55], [1.45, 0.47, 2.55], [4.34, 3.05, 3.8], [5.78, 7.84, 3.84], [2.89, 7.85, 3.84], [7.22, 5.67, 5.03], [5.78, 0.88, 5.05], [2.89, 0.88, 5.05], [2.89, 3.5, 6.28], [5.78, 3.5, 6.28], [4.34, 8.28, 6.3], [4.34, 1.32, 7.49], [5.79, 6.1, 7.52], [2.89, 6.1, 7.51], [2.89, 8.72, 8.76], [5.78, 8.72, 8.75], [1.45, 3.92, 8.77], [5.78, 1.74, 9.95], [2.9, 1.73, 9.94], [4.32, 6.56, 9.97], [7.22, 9.17, 11.12], [5.76, 4.4, 11.25], [2.9, 4.43, 11.25], [1.5, 2.32, 12.24], [2.86, 6.99, 12.48], [5.58, 6.86, 12.44], [0.5, 0.59, 13.84], [4.29, 4.8, 13.84], [2.99, -0.05, 13.84], [5.57, 6.86, 15.23], [2.86, 6.99, 15.2], [1.49, 2.32, 15.44], [2.9, 4.43, 16.43], [5.76, 4.4, 16.43], [7.22, 9.17, 16.56], [4.32, 6.56, 17.7], [2.9, 1.73, 17.74], [5.77, 1.74, 17.73], [1.44, 3.92, 18.91], [2.89, 8.72, 18.92], [5.78, 8.72, 18.93], [5.78, 6.1, 20.15], [2.89, 6.1, 20.17], [4.34, 1.32, 20.19], [4.33, 8.28, 21.38], [2.89, 3.5, 21.4], [5.78, 3.5, 21.4], [5.78, 0.88, 22.63], [2.89, 0.88, 22.63], [7.22, 5.67, 22.64], [2.89, 7.85, 23.84], [5.78, 7.85, 23.84], [4.34, 3.05, 23.88], [1.45, 0.47, 25.13], [2.88, 5.19, 25.13], [5.79, 5.19, 25.13], [11.57, 5.19, 2.55], [8.66, 5.19, 2.55], [7.22, 0.47, 2.55], [10.12, 3.05, 3.8], [11.56, 7.85, 3.84], [8.67, 7.85, 3.84], [13.0, 5.67, 5.03], [11.56, 0.88, 5.05], [8.66, 0.88, 5.05], [8.67, 3.5, 6.28], [11.56, 3.5, 6.28], [10.12, 8.27, 6.3], [10.11, 1.32, 7.5], [11.56, 6.1, 7.51], [8.66, 6.1, 7.52], [8.67, 8.72, 8.75], [11.56, 8.72, 8.76], [7.22, 3.93, 8.78], [11.56, 1.74, 9.93], [8.67, 1.75, 9.94], [10.13, 6.54, 9.98], [13.0, 9.11, 11.25], [11.55, 4.41, 11.25], [8.68, 4.38, 11.25], [7.17, 2.33, 12.33], [8.9, 6.82, 12.44], [11.6, 6.98, 12.48], [5.68, -0.01, 13.84], [10.16, 4.76, 13.84], [8.21, 0.51, 13.84], [11.6, 6.98, 15.2], [8.9, 6.82, 15.24], [7.16, 2.32, 15.35], [8.68, 4.38, 16.43], [11.55, 4.41, 16.43], [13.0, 9.11, 16.42], [10.13, 6.54, 17.7], [8.66, 1.75, 17.74], [11.56, 1.74, 17.75], [7.22, 3.93, 18.9], [8.67, 8.72, 18.93], [11.56, 8.72, 18.92], [11.56, 6.1, 20.17], [8.66, 6.1, 20.16], [10.11, 1.32, 20.18], [10.11, 8.27, 21.38], [8.67, 3.5, 21.4], [11.56, 3.5, 21.4], [11.56, 0.88, 22.63], [8.66, 0.88, 22.63], [13.0, 5.67, 22.65], [8.67, 7.84, 23.84], [11.56, 7.85, 23.84], [10.11, 3.05, 23.88], [7.22, 0.47, 25.13], [8.66, 5.19, 25.13], [11.57, 5.19, 25.13], [4.34, 0.41, 2.6], [1.45, 3.05, 3.82], [4.34, 5.67, 5.03], [7.23, 8.28, 6.28], [1.45, 1.31, 7.49], [4.33, 3.93, 8.76], [7.23, 6.54, 10.02], [4.35, 9.19, 11.26], [4.32, 2.19, 12.33], [1.45, 4.7, 13.84], [4.32, 2.19, 15.35], [4.35, 9.19, 16.42], [7.23, 6.54, 17.65], [4.33, 3.93, 18.92], [1.45, 1.31, 20.18], [7.22, 8.28, 21.4], [4.34, 5.67, 22.65], [1.44, 3.05, 23.86], [4.34, 0.41, 25.07], [10.11, 0.41, 2.61], [7.22, 3.05, 3.82], [10.11, 5.66, 5.03], [13.0, 8.29, 6.29], [7.22, 1.32, 7.5], [10.12, 3.93, 8.75], [13.01, 6.54, 9.96], [10.1, 9.17, 11.26], [10.12, 2.14, 12.33], [7.22, 4.84, 13.84], [10.12, 2.14, 15.34], [10.09, 9.17, 16.42], [13.0, 6.54, 17.72], [10.12, 3.93, 18.93], [7.22, 1.32, 20.18], [13.0, 8.29, 21.38], [10.11, 5.66, 22.65], [7.22, 3.05, 23.86], [10.11, 0.41, 25.07], [7.27, 8.44, 13.84]], "top_of_the_easiest_route_A": [[8.64, 9.56, 0.0], [4.34, 4.7, 0.0], [5.81, 9.56, 0.0], [2.9, 2.57, 1.35], [5.77, 2.57, 1.35], [7.22, 7.4, 1.39], [7.22, 7.4, 26.29], [5.77, 2.57, 26.32], [2.9, 2.57, 26.32], [14.42, 9.56, 0.0], [10.11, 4.7, 0.0], [11.59, 9.56, 0.0], [8.68, 2.57, 1.35], [11.55, 2.57, 1.35], [13.0, 7.4, 1.39], [13.0, 7.4, 26.29], [11.55, 2.57, 26.32], [8.68, 2.57, 26.32], [7.22, 4.83, 0.0], [4.34, 7.4, 1.47], [4.34, 7.4, 26.21], [13.0, 4.83, 0.0], [10.11, 7.4, 1.47], [10.11, 7.4, 26.21], [5.79, 5.19, 2.53], [2.89, 5.19, 2.54], [1.45, 0.47, 2.54], [4.34, 3.05, 3.79], [5.8, 7.85, 3.83], [2.9, 7.85, 3.83], [7.24, 5.67, 5.01], [5.8, 0.88, 5.02], [2.9, 0.88, 5.03], [2.9, 3.5, 6.25], [5.8, 3.5, 6.25], [4.35, 8.28, 6.27], [4.35, 1.32, 7.44], [5.8, 6.09, 7.47], [2.91, 6.1, 7.48], [2.92, 8.71, 8.72], [5.81, 8.73, 8.71], [1.47, 3.92, 8.73], [5.74, 1.7, 9.83], [2.92, 1.74, 9.93], [4.37, 6.56, 9.96], [7.3, 9.16, 11.18], [7.31, 2.46, 11.81], [2.9, 4.33, 11.21], [1.49, 2.18, 12.42], [2.9, 6.77, 12.32], [5.74, 4.48, 11.19], [0.16, 0.04, 13.82], [4.34, 4.82, 13.85], [2.94, 0.04, 13.85], [5.74, 6.96, 15.3], [2.75, 6.83, 15.34], [1.41, 2.17, 15.25], [2.84, 4.36, 16.47], [5.66, 4.5, 16.52], [7.21, 9.14, 16.47], [4.28, 6.57, 17.74], [2.84, 1.74, 17.74], [5.65, 1.69, 17.86], [1.41, 3.93, 18.95], [2.86, 8.71, 18.97], [5.76, 8.73, 18.98], [5.76, 6.1, 20.2], [2.85, 6.1, 20.21], [4.29, 1.32, 20.24], [4.31, 8.28, 21.41], [2.86, 3.5, 21.43], [5.76, 3.51, 21.42], [5.77, 0.88, 22.66], [2.86, 0.88, 22.66], [7.21, 5.67, 22.67], [2.88, 7.85, 23.85], [5.77, 7.85, 23.85], [4.32, 3.05, 23.9], [1.44, 0.47, 25.15], [2.88, 5.19, 25.14], [5.78, 5.19, 25.14], [11.57, 5.19, 2.53], [8.67, 5.19, 2.53], [7.23, 0.47, 2.53], [10.12, 3.05, 3.78], [11.57, 7.85, 3.83], [8.68, 7.85, 3.83], [13.02, 5.67, 5.01], [11.58, 0.88, 5.03], [8.68, 0.88, 5.02], [8.69, 3.5, 6.26], [11.58, 3.5, 6.26], [10.14, 8.28, 6.27], [10.15, 1.33, 7.44], [11.58, 6.1, 7.48], [8.7, 6.1, 7.46], [8.71, 8.75, 8.72], [11.61, 8.73, 8.73], [7.25, 3.9, 8.76], [11.6, 1.76, 9.95], [8.8, 1.7, 9.82], [10.17, 6.58, 9.94], [13.05, 9.08, 11.28], [11.59, 4.41, 11.24], [8.73, 4.56, 11.24], [6.65, 1.34, 13.9], [8.81, 7.02, 12.43], [11.58, 7.0, 12.48], [6.72, -1.12, 13.84], [10.11, 4.88, 13.84], [9.01, -0.0, 13.85], [11.47, 6.99, 15.2], [8.54, 7.04, 15.12], [7.23, 2.51, 15.96], [8.74, 4.57, 16.44], [11.55, 4.39, 16.43], [12.97, 9.12, 16.42], [10.09, 6.59, 17.73], [8.75, 1.69, 17.88], [11.54, 1.76, 17.73], [7.2, 3.91, 18.91], [8.64, 8.74, 18.95], [11.54, 8.74, 18.94], [11.52, 6.11, 20.2], [8.64, 6.1, 20.2], [10.1, 1.33, 20.24], [10.09, 8.28, 21.4], [8.65, 3.51, 21.42], [11.54, 3.51, 21.42], [11.55, 0.88, 22.65], [8.65, 0.88, 22.66], [12.99, 5.67, 22.67], [8.66, 7.85, 23.85], [11.55, 7.85, 23.85], [10.1, 3.05, 23.89], [7.22, 0.47, 25.15], [8.65, 5.19, 25.14], [11.56, 5.19, 25.14], [4.34, 0.41, 2.6], [1.46, 3.05, 3.8], [4.35, 5.66, 5.01], [7.24, 8.29, 6.26], [1.47, 1.32, 7.48], [4.34, 3.92, 8.71], [7.28, 6.57, 9.87], [4.42, 2.18, 12.3], [1.42, 4.68, 13.84], [4.34, 2.22, 15.39], [4.31, 9.24, 16.49], [7.2, 6.58, 17.75], [4.28, 3.94, 18.97], [1.42, 1.32, 20.2], [7.21, 8.29, 21.42], [4.32, 5.67, 22.67], [1.43, 3.05, 23.87], [4.33, 0.41, 25.08], [10.12, 0.41, 2.6], [7.24, 3.05, 3.81], [10.13, 5.67, 5.0], [13.02, 8.28, 6.26], [7.25, 1.31, 7.45], [10.15, 3.95, 8.74], [13.02, 6.53, 9.93], [10.19, 9.2, 11.18], [10.12, 2.25, 12.33], [7.22, 4.51, 13.92], [10.02, 2.22, 15.37], [10.08, 9.17, 16.48], [12.95, 6.54, 17.75], [10.1, 3.96, 18.94], [7.2, 1.31, 20.23], [12.98, 8.29, 21.42], [10.1, 5.67, 22.68], [7.21, 3.05, 23.87], [10.11, 0.41, 25.08], [4.37, 9.25, 11.2], [5.96, 6.99, 12.53]]}, "notes_on_the_results": {"doubts": ["For the Sc interstitial, at the boundary: its route along [1-10] passes a form with an atom on another element's site, and such routes weren't sought systematically.", "For the Sc interstitial, at the boundary: its route along [33-2] passes a form with an atom on another element's site, and such routes weren't sought systematically.", "For the Sc interstitial, at the boundary: its highest hop along [33-2] moves 4 atoms at once, by 8.3 Å in all, in a cell only 10.0 Å wide, so its barrier may depend on that width.", "For the Sc interstitial, in the perfect crystal: its lowest form has an atom on another element's site, and might come apart.", "For the Sc interstitial, in the perfect crystal: its route in any direction passes a form with an atom on another element's site, and such routes weren't sought systematically."]}, "run_times": ["search for forms and paths on the learned potential PET-MAD (177 atoms): 8,925 s on 16 vCPUs (Intel Xeon).", "r²SCAN relaxations of forms, paths and saddles in the DFT code, 64 runs (109 to 177 atoms): 81 to 4,226 s each on 8 vCPUs (AMD EPYC, Intel Xeon).", "search for forms and paths on the learned potential PET-MAD, 15 runs (109 to 177 atoms): 2 to 3,839 s each on 8 vCPUs (AMD EPYC, Intel Xeon).", "r²SCAN single point, with a search for lower electronic states, in the DFT code, 25 runs (176 to 177 atoms): 549 to 1,971 s each on 16 vCPUs (AMD EPYC, Intel Xeon).", "r²SCAN single point, with a search for lower electronic states, in the DFT code (177 atoms): 44 s on one H100.", "PBEsol stresses of the perfect crystal, for its lattice, in the DFT code (4 atoms): 5 s on 16 vCPUs (AMD EPYC).", "PBEsol single point, with a search for lower electronic states, in the DFT code, 5 runs (176 to 177 atoms): 215 to 473 s each on 16 vCPUs (AMD EPYC, Intel Xeon).", "RPBE stresses of the perfect crystal, for its lattice, in the DFT code (4 atoms): 5 s on 16 vCPUs (AMD EPYC).", "RPBE single point, with a search for lower electronic states, in the DFT code, 5 runs (176 to 177 atoms): 239 to 428 s each on 16 vCPUs (AMD EPYC, Intel Xeon).", "r²SCAN single point, with a search for lower electronic states, in the DFT code, 11 runs (108 to 109 atoms): 149 to 804 s each on 8 vCPUs (AMD EPYC, Intel Xeon).", "PBEsol single point, with a search for lower electronic states, in the DFT code, 3 runs (108 to 109 atoms): 85 to 139 s each on 8 vCPUs (AMD EPYC, Intel Xeon).", "RPBE single point, with a search for lower electronic states, in the DFT code, 3 runs (108 to 109 atoms): 95 to 121 s each on 8 vCPUs (AMD EPYC)."]}